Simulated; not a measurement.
{"formula": "Rb2Zn5P4", "space_group": "Cmcm", "property": "band gap", "method": {"name": "HSE06, without phonons or spin–orbit coupling, but for the values that name the coupling", "program": "dft", "known_error": "In our tests on 150 semiconductors to which it gave 1 to 4 eV, HSE06 missed the measured gap by 0.3 eV on average, and was up to about 1 eV too narrow in ionic ones."}, "notes": ["HSE06's band edges were sought on its k-mesh, at points where the ground state's bands lie at or near their edges, and where its own levels pointed to a narrower gap. So a place that symmetry doesn't fix is usually taken from those bands, and is only rough.", "Coordinates of k are in the reciprocal axes of the conventional cell."], "structure": {"cell": {"a": 11.28, "b": 6.888, "c": 11.388}, "sites": [["Rb", "8e", 0.2162, 0, 0], ["Zn", "4c", 0, 0.0137, 0.25], ["Zn", "8f", 0, 0.3427, 0.6069], ["Zn", "8g", 0.1462, 0.3804, 0.25], ["P", "8f", 0, 0.285, 0.1008], ["P", "8g", 0.1543, 0.7581, 0.25]], "relaxed_in": "r²SCAN", "starting_structure": "a guess, made by putting other elements into another crystal's structure, and relaxing or resizing it with learned potentials"}, "values": {"band_gap_eV": 1.57, "gap_type": "indirect", "valence_top_at": "Γ", "conduction_bottom_at": "near k = (1, 0.3, 0)", "least_direct_gap_eV": 2.08, "least_direct_gap_at": "near k = (1, 0.27, 0)", "band_gap_with_spin_orbit_eV": 1.56}, "ground_state": {"method": "r²SCAN", "program": "dft", "energy_above_hull_meV_per_atom": 7, "band_gap_eV": 1.03, "magnetic_order": "none"}, "notes_on_the_results": {"notes": ["The gap with spin–orbit coupling is HSE06's, less the 0.01 eV that the coupling takes from the gap in r²SCAN on this structure."]}, "run_times": {"this_property": ["HSE06 single point with band energies (22 atoms, 32 k-points, bands at 2 k-points): 50 s on 16 vCPUs (Intel Xeon).", "r²SCAN+SOC single point with band energies (22 atoms, 24 k-points, with a search for the band edges over many further k-points): 31 s on 16 vCPUs (Intel Xeon).", "Together these used 22 vCPU-minutes.", "Of these, the runs added for a study of the band edges with spin–orbit coupling (methods run: r²SCAN+SOC) used 8.3 vCPU-minutes.", "A calculation may also rest on runs that weren't added for it."]}}